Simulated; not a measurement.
{"property": "nucleation of a metal on a surface: a small cluster, flat against heaped", "metal": "Zn", "atoms": 3, "substrate": "Ta(110)", "series": ["Zn clusters on Ta(110), by the number of atoms", "Clusters of 3 atoms on Ta(110), by the metal", "Clusters of 3 Zn atoms, by the substrate"], "slab": "The slab was cut from the bulk crystal, and its lowest 48 atoms are held. Its cell has 96 atoms.", "method": "Plane-wave PAW DFT, with a dipole correction, a 3×3 k-mesh and 0.15 eV of Gaussian smearing, from which the energies are extrapolated to none. r²SCAN+rVV10 (cutoff 450 eV) chose the structures. RPBE (420 eV) and PBEsol (420 eV) relaxed those again wherever they give a value, with no wider search. Each of these has its own lattice constant. In the DFT code each final energy had a search for lower electronic states with collinear spins, which doesn't try every magnetic order. There is no spin–orbit, zero-point or thermal term, and no vibrations were calculated. The free atom is in each method's lowest state, which needn't be the real atom's.", "search": "The learned potentials PET-MAD-S v1.6.0 and PET-OMat-S v1.0.0 (with D3) relaxed 200 random, grown and altered starts, and any that split or came within 4.3 Å of its periodic image was dropped. r²SCAN+rVV10 at 450 eV on a 2×2 k-mesh shifted off Γ began to relax 13 of their low structures, and went on with 10, of which 5 had the full settings. A potential also chose some of the relaxations' steps, but every structure here ends on DFT's own forces (at most 0.06 eV/Å, or 0.08 in the other relaxed methods).", "definitions": "A cluster is heaped if an atom sits on top of others, or stands over 1.2 Å above one and clearly further from the slab, so an upright one counts. Any other is called flat, and can be tilted, puckered or even three-dimensional. Either may be a saddle. One under which a bond of the slab has parted counts apart, as reacted. Reactions, alloying and defects weren't searched for. But for their difference, the energies are of the lower of flat and heaped, and a positive binding is a gain.", "known_errors": "This method missed our own marks against measurements. In r²SCAN+rVV10, dimers' binding on metals had a median error of 47% (0.09 eV; always guessing the measured median gives 34%), too strong in 6 of 14, with the right sign in 10 of 11 changes over 0.1 eV. Lone atoms' binding, nearly all on metals, had a median error of 26% (0.53 eV; always guessing the measured median gives 15%), too strong in 21 of 26, with the right sign in 48 of 62 changes over 0.1 eV. Whether the flat cluster of six is the lower gave the observed wetting in 50 of 59 pairs, and wrongly said 'wets' in 9 and 'does not wet' in 0, while guessing that metals alone are wetted gets 50. No nitride, silica or passivated face was among these. A search of twice the effort from another seed, on 25 random pairs of this sort, ended over 0.1 eV lower for 8 of 129 structures and as much higher for 1 (by at most 1.2 eV, or 11% of that one's binding against free atoms). It found 6 forms that the first hadn't, and missed 3. With a denser mesh (and a metal one layer thicker) or a wider sheet, the binding per atom of 12 clusters of four against free atoms moved by at most 0.09 eV (2%). Heaped less flat moved by at most 0.11 eV (10% of its mean size), but for one case whose new search missed the lowest heap, by 2.0 eV.", "energies_eV": {"binding per atom, against lone adatoms": {"r²SCAN+rVV10": 0.07, "RPBE": 0.0, "PBEsol": 0.09}, "binding of the last atom, against a lone adatom": {"r²SCAN+rVV10": 0.15, "RPBE": 0.04, "PBEsol": 0.16}, "energy per atom over the bulk metal": {"r²SCAN+rVV10": -0.36, "RPBE": -0.44, "PBEsol": -0.3}, "binding per atom, against free atoms": {"r²SCAN+rVV10": 2.05, "RPBE": 1.19, "PBEsol": 1.88}}, "agreement_on_the_sign": {"binding per atom, against lone adatoms": "too close to tell, as a value is within 0.04 eV of zero"}, "forms_not_found": {"heaped": "Of the heaped structures that r²SCAN+rVV10 followed, 6 became flat."}, "structures_in_r²SCAN+rVV10": {"surface_cell_ang": [[11.41, -8.07], [7.61, 10.76]], "flat": {"shape": "a line", "raised_atoms": 0, "distances_between_neighbours_ang": [2.66, 2.67], "each_atom's_nearest_in_the_slab_ang": ["Ta 2.64, Ta 2.66, Ta 2.99", "Ta 2.66, Ta 2.67, Ta 2.78", "Ta 2.65, Ta 2.66, Ta 2.81"], "heights_over_the_clean_slab's_highest_atom_but_H_ang": [1.99, 2.01, 2.0], "largest_move_of_a_slab_atom_but_H_ang": 0.15, "bader_charge_e": -0.78, "atoms'_Hirshfeld_moments_muB": [0.0, 0.0, 0.0], "moment_of_the_cell_muB": 0.0, "work_function_eV": 4.62, "binding_within_the_cluster_lifted_off_and_frozen_eV": 0.16, "binding_of_that_frozen_cluster_to_the_slab_eV": 5.98, "distance_to_its_periodic_image_ang": 10.5, "atoms_from_its_middle_ang": ["Zn 0.00 -0.02 -0.01", "Zn -2.65 -0.26 0.01", "Zn 2.65 0.27 0.00"], "nearest_slab_atoms_ang": ["Ta -1.08 -1.42 -1.97", "Ta 3.91 1.41 -2.03", "Ta 1.03 1.47 -1.96", "Ta -3.96 -1.36 -2.03", "Ta 1.85 -1.38 -1.93", "Ta -1.90 1.42 -1.93", "Ta 4.72 -1.31 -1.95", "Ta -4.77 1.36 -1.95"]}}, "lone_adatom": {"binding_against_the_free_atom_eV": {"r²SCAN+rVV10": 1.97, "RPBE": 1.18, "PBEsol": 1.79}, "in_r²SCAN+rVV10": {"each_atom's_nearest_in_the_slab_ang": ["Ta 2.67, Ta 2.67, Ta 2.83"], "heights_over_the_clean_slab's_highest_atom_but_H_ang": [2.01], "largest_move_of_a_slab_atom_but_H_ang": 0.08, "bader_charge_e": -0.22, "atoms'_Hirshfeld_moments_muB": [0.0], "moment_of_the_cell_muB": 0.0, "work_function_eV": 4.81}}, "free_atom's_unpaired_electrons": {"r²SCAN+rVV10": 0.0, "RPBE": 0.0, "PBEsol": 0.0}, "bulk_metal_cohesive_energy_eV": {"r²SCAN+rVV10": 1.69, "RPBE": 0.74, "PBEsol": 1.58}, "clean_slab_in_r²SCAN+rVV10": {"work_function_eV": 4.99}, "other_runs": "Those of the lone adatom, the clean slab and the other references are in this pair's record of two atoms, and each smaller cluster's in its own.", "run_times": ["search for a cluster's structures on the learned potential PET-MAD-S v1.6.0 (99 atoms): 468 s on 8 vCPUs (AMD EPYC).", "search for a cluster's structures on the learned potential PET-OMat-S v1.0.0 (99 atoms): 206 s on 8 vCPUs (AMD EPYC).", "r²SCAN+rVV10 points of a first look at a cluster (first steps chosen on PET-MAD-S v1.6.0, corrected to them), in the DFT code, 3 runs (99 atoms): 637 to 870 s each on 8 vCPUs (AMD EPYC 9755, Intel Xeon).", "r²SCAN+rVV10 points of a first look at a cluster (first steps chosen on PET-OMat-S v1.0.0, corrected to them), in the DFT code, 7 runs (99 atoms): 324 to 807 s each on 8 vCPUs (AMD EPYC, AMD EPYC 9755, Intel Xeon).", "r²SCAN+rVV10 points of a first look at a cluster (first steps chosen on PET-OMat-S v1.0.0, corrected to them), in the DFT code, 2 runs (99 atoms): 221 to 330 s each on 16 vCPUs (AMD EPYC, Intel Xeon 6975P-C).", "r²SCAN+rVV10 points of a first look at a cluster (first steps chosen on PET-MAD-S v1.6.0, corrected to them), in the DFT code (99 atoms): 369 s on 16 vCPUs (Intel Xeon).", "r²SCAN+rVV10 points that relax a cluster (first steps chosen on PET-OMat-S v1.0.0, corrected to them), in the DFT code, 2 runs (99 atoms): 479 to 1,408 s each on 8 vCPUs (AMD EPYC, Intel Xeon).", "r²SCAN+rVV10 points that relax a cluster (first steps chosen on PET-MAD-S v1.6.0, corrected to them), in the DFT code (99 atoms): 735 s on 16 vCPUs (AMD EPYC).", "r²SCAN+rVV10 points that relax a cluster (first steps chosen on PET-OMat-S v1.0.0, corrected to them), in the DFT code, 2 runs (99 atoms): 1,445 to 1,533 s each on 16 vCPUs (AMD EPYC 9755, Intel Xeon).", "r²SCAN+rVV10 points that relax a cluster, with the search for lower states (first steps chosen on PET-OMat-S v1.0.0, corrected to them), in the DFT code, 3 runs (99 atoms): 1,722 to 2,761 s each on 32 vCPUs (AMD EPYC, AMD EPYC 9755).", "r²SCAN+rVV10 points that relax a cluster, with the search for lower states (first steps chosen on PET-MAD-S v1.6.0, corrected to them), in the DFT code, 2 runs (99 atoms): 1,584 to 7,647 s each on 32 vCPUs (AMD EPYC 9755, Intel Xeon).", "relaxation of a cluster on the slab, with no result as it ran out of memory: 370 s on 8 vCPUs (Intel Xeon).", "RPBE points that relax a cluster, with the search for lower states (first steps chosen on PET-OMat-S v1.0.0, corrected to them), in the DFT code (99 atoms): 564 s on 32 vCPUs (Intel Xeon).", "PBEsol points that relax a cluster, with the search for lower states (first steps chosen on PET-OMat-S v1.0.0, corrected to them), in the DFT code (99 atoms): 293 s on 32 vCPUs (AMD EPYC).", "r²SCAN+rVV10 single points of a cluster lifted off its slab, with the search for lower states, in the DFT code (3 atoms): 52 s on 8 vCPUs (Intel Xeon)."]}